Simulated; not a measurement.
{"material": "Pnma CaZrO₃(010) on Pm-3m PbTiO₃(100)", "family": "junctions of semiconductors and insulators", "design": {"substrate": "PbTiO3 Pm-3m", "film": "CaZrO3", "fit": 1}, "method": "One abrupt interface between two stoichiometric slabs in vacuum, at 0 K, with the film strained to the substrate. Indices are on the axes of each space group's standard setting. Each crystal was relaxed beforehand in r²SCAN+rVV10 in VASP. The learned potential PET-MAD ranked its faces and endings, and with D3 chose the arrangement, and but for magnetic metals and some other magnets set the film's thinning and inner displacements and each slab's far face, which DFT holds as they are. r²SCAN+rVV10 in our DFT code (PAW, 480 eV, dipole correction) relaxed up to 6 Å on each side of the interface, and the same atoms of each slab alone, for up to three pairs of endings. The values are those of the pair with the highest work of separation less the cost of its two cuts, which is the potential's less what the bare slabs gain in DFT. Band edges are those of the unstrained bulk crystals in HSE06, plus any spin–orbit shift from r²SCAN in VASP, lined up by the atoms' potentials in each slab's middle, and followed to the interface along any field there.", "check_against_measurements": {"summary": "The valence offsets were compared with published measurements on 103 pairs, whatever face was measured, and the conduction offsets on 40, many of them derived from measured gaps. They were 0.91 and 0.93 eV off (root mean square). Half of the valence offsets were within 0.38 eV, but 19 missed by over 1 eV, and the worst by 3.9 eV. Sorted afterwards, those with a face that is said to be made neutral by a partly filled plane, or with a warning of a field, did no better than predicting no change, and those with a gap of over 6 eV were about 1.2 eV off. The work and the dipole are unchecked. About a fifth of the library was added after this comparison: most of its magnets, ordered alloys and semimetals, every crystal of over 24 atoms, and those with Pr, Nd or a noble gas.", "properties": {"valence offset": {"bar": "missed, with a mean error in a change of 0.92 eV, against a bar of 0.35 and 1.76 for predicting no change", "least_change_taken_as_resolved": "0.95 eV"}, "conduction offset": {"bar": "missed, with a mean error in a change of 0.70 eV, against a bar of 0.35 and 1.42 for predicting no change", "least_change_taken_as_resolved": "0.95 eV"}}}, "warnings": ["Nothing tests how far the two crystals would react in time, or whether this interface could be grown. Other faces, endings or oxygen contents can give very different values."], "caution": "Some of these results are doubtful; see the notes after them.", "substrate": {"formula": "PbTiO3", "space_group": "Pm-3m", "lattice_lengths_A": [3.93, 3.93, 3.93], "face": "(100)", "cells_in_the_ending": 1, "outer_planes_before_relaxing": "TiO₂, PbO at 2.0 Å", "on_the_relaxed_bare_face": "each element's outermost atom lies at a depth of 0.0 Å for O, 0.1 Å for Ti and 1.8 Å for Pb", "hse06_gap_eV": 2.71, "r2scan_rvv10_gap_without_spin_orbit_coupling_eV": 1.91, "spin_orbit_coupling_included": true, "bare_ionisation_energy_eV": 6.34, "bare_electron_affinity_eV": 3.63}, "film": {"formula": "CaZrO3", "space_group": "Pnma", "lattice_lengths_A": [5.766, 7.999, 5.572], "face": "(010)", "cells_in_the_ending": 1, "outer_planes_before_relaxing": "Ca₂O₂, O₂ at 1.5 Å, Zr₂ at 2.0 Å, O₂ at 2.5 Å", "on_the_relaxed_bare_face": "each element's outermost atom lies at a depth of 0.0 Å for O, 0.1 Å for Ca and 2.0 Å for Zr", "note": "The lattice lengths are the unstrained crystal's, and the bare levels the strained film's.", "hse06_gap_eV": 5.63, "r2scan_rvv10_gap_without_spin_orbit_coupling_eV": 4.57, "spin_orbit_coupling_included": true, "bare_ionisation_energy_eV": 5.6, "bare_electron_affinity_eV": -0.03}, "fit": "1 cell of CaZrO₃(010) on 2 of PbTiO₃(100), with [100] along [011], in 30.9 Å² and 100 atoms; the film is strained by −0.3% and −3.6% in the plane and +1.4% along its normal", "values": {"valence_offset_eV": -1.07, "conduction_offset_eV": 1.86, "work_of_separation_J_per_m2": 3.04, "shortest_distance_across_A": 1.92, "interface_dipole_eV": -1.81, "alignment": "straddling (type I), with the lower conduction edge in PbTiO₃ and the higher valence edge in PbTiO₃"}, "standard_errors": {}, "definitions": {"valence_offset_eV": "The film's valence edge less the substrate's.", "conduction_offset_eV": "The film's conduction edge less the substrate's.", "work_of_separation_J_per_m2": "The energy to part the interface into two relaxed slabs, with the film still strained.", "shortest_distance_across_A": "The shortest distance between an atom of the substrate and one of the film.", "interface_dipole_eV": "How far joining raises the film's levels against the substrate's, from where a common vacuum level puts them."}, "search": ["the learned potential PET-MAD, with D3's dispersion, relaxed 32 placings of 4 pairs of endings, and has a work of separation of 3.14 J/m² for this one", "PbTiO₃ ends, before relaxing and in one cell of its face, in TiO₂, PbO at 2.0 Å", "CaZrO₃ ends, before relaxing and in one cell of its face, in Ca₂O₂, O₂ at 1.5 Å, Zr₂ at 2.0 Å, O₂ at 2.5 Å"], "other_endings": ["in the same DFT with CaZrO₃ ending in O₂, Zr₂ at 0.5 Å, O₂ at 0.9 Å, Ca₂O₂ at 2.5 Å, which ranks 0.76 J/m² behind: valence offset −1.01 eV, conduction offset +1.92 eV, dipole −0.31 eV and work of separation 2.29 J/m², with a bare ionisation energy of 7.03 eV for CaZrO₃ and O–Ti nearest across (its joined cell's furthest atom, of O, moved 0.60 Å)", "in the same DFT with PbTiO₃ ending in PbO, TiO₂ at 2.0 Å and CaZrO₃ ending in O₂, Zr₂ at 0.5 Å, O₂ at 0.9 Å, Ca₂O₂ at 2.5 Å, which ranks 1.14 J/m² behind: valence offset −0.83 eV, conduction offset +2.10 eV, dipole +0.90 eV and work of separation 1.86 J/m², with a bare ionisation energy of 5.31 eV for PbTiO₃, a bare ionisation energy of 7.03 eV for CaZrO₃ and Zr–O nearest across (its joined cell's furthest atom, of O, moved 0.31 Å)"], "bonding": "shortest distance across 1.92 Å (O–Ti, the film's atom first); contacts within 1.17 times their covalent radii and 0.7 Å of both atoms' shortest: O–Ti 6.5 per nm² at 1.92 Å, Ca–O 19.4 per nm² at 2.47–2.50 Å", "structure": {"cell_A": [[3.93, 3.93, 0.0], [-3.93, 3.93, 0.0], [0.0, 0.0, 51.2]], "symbols": "Pb O Ti O O Pb O Ti O O Pb O Ti O O Pb O Ti O O Pb O Ti O O Pb O Ti O O Pb O Ti O O Pb O Ti O O Pb O Ti O O Pb O Ti O O O O Zr Zr O O Ca Ca O O O O Zr Zr O O Ca Ca O O O O Zr Zr O O Ca Ca O O O O Zr Zr O O Ca Ca O O O O Zr Zr O O Ca Ca O O", "substrate_atoms": 50, "positions_from_the_learned_potential_A": [[-3.49, 3.98, 6.57], [1.83, 1.96, 6.55], [-1.84, 5.92, 8.43], [-0.04, 1.93, 8.47], [-2.09, 3.92, 8.44], [-3.72, 3.96, 10.48], [1.88, 1.95, 10.45], [1.96, 1.96, 12.41], [0.0, 1.96, 12.41], [-1.96, 3.93, 12.41], [0.0, 0.0, 14.37], [1.96, 1.96, 14.37], [1.96, 1.96, 16.34], [0.0, 1.96, 16.34], [-1.96, 3.93, 16.34], [0.0, 0.0, 18.3], [1.96, 1.96, 18.3], [2.02, 2.04, 20.26], [-0.03, 1.9, 20.2], [-2.01, 3.9, 20.32], [-3.77, 4.07, 22.18], [1.78, 2.01, 22.24], [-1.83, 5.97, 24.21], [-0.04, 2.12, 24.47], [-2.18, 3.9, 24.03], [0.44, 3.98, 6.57], [1.83, 5.89, 6.55], [-1.84, 1.99, 8.43], [-0.04, 5.86, 8.47], [1.84, 3.92, 8.44], [0.21, 3.96, 10.48], [1.88, 5.88, 10.45], [-1.96, 1.96, 12.41], [0.0, 5.89, 12.41], [1.96, 3.93, 12.41], [0.0, 3.93, 14.37], [-1.96, 1.96, 14.37], [-1.96, 1.96, 16.34], [0.0, 5.89, 16.34], [1.96, 3.93, 16.34], [0.0, 3.93, 18.3], [-1.96, 1.96, 18.3], [-1.88, 2.01, 20.26], [-0.04, 5.86, 20.32], [1.89, 3.9, 20.2], [0.16, 4.07, 22.18], [2.0, 5.72, 22.24], [-1.88, 2.09, 24.21], [-0.03, 5.69, 24.03], [2.12, 3.89, 24.46], [-2.46, 3.99, 44.65], [0.06, 5.4, 44.64], [-1.81, 5.87, 44.19], [-1.99, 2.12, 44.19], [2.29, 3.95, 43.83], [0.02, 2.28, 43.82], [0.13, 0.32, 42.37], [0.32, 4.06, 42.37], [-1.63, 5.36, 42.26], [1.43, 6.23, 42.26], [0.05, 2.44, 40.72], [2.44, 3.98, 40.73], [-1.92, 2.01, 40.23], [2.01, 2.01, 40.23], [0.06, 5.5, 39.79], [-2.35, 3.99, 39.78], [-0.09, 7.68, 38.21], [-0.17, 3.83, 38.21], [1.77, 2.58, 38.21], [-1.35, 1.76, 38.21], [-2.35, 3.99, 36.65], [0.06, 5.51, 36.65], [2.02, 2.02, 36.19], [-1.91, 2.02, 36.19], [2.46, 3.98, 35.73], [0.05, 2.46, 35.73], [0.19, 0.29, 34.16], [0.28, 4.13, 34.16], [-1.66, 5.39, 34.16], [1.46, 6.21, 34.16], [0.05, 2.46, 32.59], [2.45, 3.98, 32.6], [-1.91, 2.02, 32.13], [2.02, 2.02, 32.13], [0.06, 5.5, 31.68], [-2.35, 3.99, 31.67], [-0.08, 7.67, 30.07], [-0.19, 3.85, 30.07], [1.76, 2.6, 30.12], [-1.33, 1.76, 30.13], [-2.31, 4.0, 28.54], [0.07, 5.56, 28.54], [1.98, 2.04, 28.11], [-1.89, 1.99, 28.11], [2.6, 3.99, 27.7], [0.06, 2.61, 27.7], [-3.75, 4.1, 25.95], [0.17, 4.11, 25.95], [-1.75, 5.49, 26.07], [1.56, 6.11, 26.07]], "relaxed_positions_A": [[-3.49, 3.98, 6.57], [1.83, 1.96, 6.55], [-1.84, 5.92, 8.43], [-0.04, 1.93, 8.47], [-2.09, 3.92, 8.44], [-3.72, 3.96, 10.48], [1.88, 1.95, 10.45], [1.96, 1.96, 12.41], [0.0, 1.96, 12.41], [-1.96, 3.93, 12.41], [0.0, 0.0, 14.37], [1.96, 1.96, 14.37], [1.96, 1.96, 16.34], [0.0, 1.96, 16.34], [-1.96, 3.93, 16.34], [0.0, 0.0, 18.3], [1.96, 1.96, 18.3], [2.02, 2.04, 20.27], [-0.03, 1.89, 20.2], [-1.99, 3.9, 20.32], [-3.79, 4.06, 22.19], [1.79, 2.02, 22.24], [-1.83, 5.97, 24.23], [-0.03, 2.14, 24.47], [-2.18, 3.91, 24.03], [0.44, 3.98, 6.57], [1.83, 5.89, 6.55], [-1.84, 1.99, 8.43], [-0.04, 5.86, 8.47], [1.84, 3.92, 8.44], [0.21, 3.96, 10.48], [1.88, 5.88, 10.45], [-1.96, 1.96, 12.41], [0.0, 5.89, 12.41], [1.96, 3.93, 12.41], [0.0, 3.93, 14.37], [-1.96, 1.96, 14.37], [-1.96, 1.96, 16.34], [0.0, 5.89, 16.34], [1.96, 3.93, 16.34], [0.0, 3.93, 18.3], [-1.96, 1.96, 18.3], [-1.89, 2.01, 20.27], [-0.04, 5.87, 20.32], [1.88, 3.9, 20.2], [0.14, 4.06, 22.19], [2.02, 5.72, 22.24], [-1.88, 2.1, 24.23], [-0.02, 5.68, 24.03], [2.14, 3.9, 24.47], [-2.46, 3.98, 44.68], [0.06, 5.4, 44.67], [-1.82, 5.87, 44.22], [-1.99, 2.11, 44.22], [2.28, 3.95, 43.86], [0.02, 2.28, 43.85], [0.13, 0.32, 42.39], [0.31, 4.06, 42.39], [-1.63, 5.36, 42.29], [1.43, 6.23, 42.29], [0.05, 2.44, 40.75], [2.44, 3.98, 40.75], [-1.92, 2.01, 40.26], [2.01, 2.01, 40.26], [0.05, 5.5, 39.81], [-2.35, 3.99, 39.81], [-0.09, 7.68, 38.24], [-0.18, 3.83, 38.24], [1.77, 2.58, 38.24], [-1.35, 1.76, 38.24], [-2.35, 3.99, 36.68], [0.06, 5.51, 36.68], [2.02, 2.02, 36.21], [-1.91, 2.02, 36.21], [2.46, 3.98, 35.75], [0.05, 2.46, 35.76], [0.19, 0.29, 34.19], [0.28, 4.13, 34.19], [-1.66, 5.39, 34.19], [1.46, 6.21, 34.19], [0.05, 2.46, 32.62], [2.45, 3.98, 32.62], [-1.91, 2.02, 32.16], [2.02, 2.02, 32.16], [0.05, 5.5, 31.7], [-2.35, 3.99, 31.7], [-0.08, 7.67, 30.11], [-0.19, 3.85, 30.11], [1.75, 2.59, 30.14], [-1.34, 1.75, 30.14], [-2.32, 3.99, 28.56], [0.06, 5.54, 28.56], [1.98, 2.04, 28.14], [-1.89, 1.98, 28.14], [2.58, 3.98, 27.7], [0.05, 2.58, 27.7], [-3.75, 4.11, 25.97], [0.19, 4.11, 25.97], [-1.74, 5.49, 26.08], [1.56, 6.12, 26.08]], "largest_force_eV_per_A": 0.03}, "notes_on_the_results": {"warnings": ["The slab of CaZrO₃ carries a field, by which its levels are put 0.20 eV lower at the interface than in its middle. The values are less sure for that."]}, "run_times": ["structure search with the learned potential PET-MAD and D3 (100 atoms): 297 s on 16 vCPUs (AMD EPYC).", "r²SCAN+rVV10 potentials and edges of a bulk crystal in our DFT code, 2 runs (5 to 20 atoms): 6 to 7 s each on 16 vCPUs (AMD EPYC).", "HSE06 band edges of a bulk crystal in our DFT code (5 atoms): 5 s on 16 vCPUs (AMD EPYC).", "HSE06 band edges of a bulk crystal in our DFT code (20 atoms): 22 s on 60 vCPUs (AMD EPYC).", "r²SCAN+rVV10 relaxation of a slab in our DFT code, 7 runs (50 to 100 atoms): 41 to 292 s each on 16 vCPUs (AMD EPYC, Intel Xeon).", "r²SCAN+rVV10 single point of a slab in our DFT code, 7 runs (50 to 100 atoms): 18 to 162 s each on 16 vCPUs (AMD EPYC, Intel Xeon)."]}